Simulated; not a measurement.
{"formula": "La2Ni4AgAs3", "space_group": "P-4m2", "property": "Bader charges", "method": {"name": "r²SCAN, with Bader's analysis of the density", "program": "our DFT code", "known_error": "In our tests on over 100 crystals, our DFT code's and VASP's mean charges of an element differed by 0.01 e in the median, and by about 0.3 e at most, in perchlorates, where our DFT code's match a calculation with all the electrons."}, "notes": ["Sites are numbered by element in the order of the structure's list, and are given only where an element's atoms differ by 0.05 e or more.", "A Bader charge is not an oxidation state: in a salt it's usually smaller, and in an alloy it also counts how the atoms share the space.", "Our own script averages the atoms' charges, and gives any maximum of the density on a bond between two like atoms of a non-metal or metalloid to those atoms.", "Electrons between the atoms, as in an electride, count as an atom's unless the density has a maximum there."], "values": {"mean_charges_e": {"La": 1.56, "Ni": -0.15, "Ag": -0.26, "As": -0.75}, "charges_of_unlike_sites_e": {"Ni1": -0.11, "Ni2": -0.11, "Ni3": -0.2, "As1": -0.67, "As2": -0.79}, "mean_basin_volumes_Å3": {"La": 20.5, "Ni": 13.6, "Ag": 17.8, "As": 19.9}}, "structure": {"cell": {"a": 4.225, "c": 9.671}, "sites": [["La", "2g", 0, 0.5, 0.24], ["Ni", "1a", 0, 0, 0], ["Ni", "1b", 0.5, 0.5, 0], ["Ni", "2g", 0, 0.5, 0.6317], ["Ag", "1c", 0.5, 0.5, 0.5], ["As", "1d", 0, 0, 0.5], ["As", "2g", 0, 0.5, 0.8743]], "relaxed_in": "r²SCAN", "starting_structure": "a guess, made by putting other elements into a known structure and scaling its cell"}, "ground_state": {"method": "r²SCAN", "program": "our DFT code", "energy_above_hull_meV_per_atom": 78, "magnetic_order": "none"}, "repeats": [{"of": "Bader's analysis", "report": ["The program critic2 divided VASP's r²SCAN density of our DFT code's structure among the atoms by Bader's method.", "Bader charges, in e, as each element's mean: La +1.55, Ni −0.15, Ag −0.27 and As −0.75.", "Where an element's atoms differ, their charges by site are: Ni1 −0.11, Ni2 −0.11, Ni3 −0.19, As1 −0.67 and As2 −0.78."]}], "run_times": {"this_property": ["Our DFT code, r²SCAN single point with Bader charges (10 atoms, 576 k-points): 81 s on 4 vCPUs (Intel Xeon)."]}}